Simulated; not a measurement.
{"formula": "Ti2Pd3Ag", "space_group": "P4mm", "property": "Bader charges", "method": {"name": "r²SCAN, with Bader's analysis of the density", "program": "our DFT code", "known_error": "In our tests on over 100 crystals, our DFT code's and VASP's mean charges of an element differed by 0.01 e in the median, and by about 0.3 e at most, in perchlorates, where our DFT code's match a calculation with all the electrons."}, "notes": ["Sites are numbered by element in the order of the structure's list, and are given only where an element's atoms differ by 0.05 e or more.", "A Bader charge is not an oxidation state: in a salt it's usually smaller, and in an alloy it also counts how the atoms share the space.", "Our own script averages the atoms' charges, and gives any maximum of the density on a bond between two like atoms of a non-metal or metalloid to those atoms.", "Electrons between the atoms, as in an electride, count as an atom's unless the density has a maximum there."], "values": {"mean_charges_e": {"Ti": 1.53, "Pd": -0.85, "Ag": -0.51}, "charges_of_unlike_sites_e": {"Pd1": -0.83, "Pd2": -0.83, "Pd3": -0.9}, "mean_basin_volumes_Å3": {"Ti": 9.9, "Pd": 18.5, "Ag": 18.4}}, "structure": {"cell": {"a": 3.298, "c": 8.615}, "sites": [["Ti", "1a", 0, 0, 0], ["Ti", "1b", 0.5, 0.5, 0.5228], ["Pd", "1a", 0, 0, 0.3609], ["Pd", "1a", 0, 0, 0.6777], ["Pd", "1b", 0.5, 0.5, 0.8608], ["Ag", "1b", 0.5, 0.5, 0.183]], "relaxed_in": "r²SCAN", "starting_structure": "a guess, made by putting other elements into a known structure and scaling its cell"}, "ground_state": {"method": "r²SCAN", "program": "our DFT code", "energy_above_hull_meV_per_atom": 1, "magnetic_order": "none"}, "run_times": {"this_property": ["Our DFT code, r²SCAN single point with Bader charges (6 atoms, 968 k-points): 28 s on 4 vCPUs (AMD EPYC)."]}}